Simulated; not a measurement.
{"title": "H dissolved in Ti₂AlC, between its sites and at its vacancies", "series": ["H in conducting carbides, at vacancies", "H in conducting carbides, between the sites", "Light impurities in Ti₂AlC, at Al vacancies", "Light impurities in Ti₂AlC, at C vacancies", "Light impurities in Ti₂AlC, at Ti vacancies", "Light impurities in Ti₂AlC, between the sites"], "method": "Plane-wave PAW DFT in VASP 6.6.1, in a neutral periodic cell of the ideal crystal, of fixed size, with no spin–orbit coupling. The supercells have no spin, though PBEsol tested the guest's main structures for a moment. The learned potentials PET-OMat-S 1.0 and PET-MAD-S 1.6 proposed structures and shaped the optimiser's steps, and give none of the values. r²SCAN relaxed them with quicker settings: a coarse 2×2×2 k-mesh, a smearing of 0.2 eV, a cutoff of 400 eV, and softer PAW datasets, some with fewer semicore shells. Those also gave the guest's force constants, by central differences with the host held still. Its final energies are single points at 500 eV, with the recommended or harder datasets, on a 5×5×4 mesh in the coarse mesh's density (Harris's energy), extrapolated from a smearing of 0.1 eV to none. For those each structure was given any symmetry that it had within 0.1 Å, and stretched to those datasets' lattice, which was relaxed at 800 eV. r²SCAN+rVV10, PBEsol and RPBE gave single points at those structures on the coarse mesh, stretched to each one's own lattice (for r²SCAN+rVV10 only to first order, by the pressure), and take r²SCAN's correction for the mesh and its force constants. Each relaxed its own gases and elements.", "search": "Each potential relaxed the guest from starts all over the crystal and within 2.8 Å of each vacancy, and shook the lowest forms. Forms with a neighbour of another element in the vacancy, and the guest at that neighbour's site, were also sought. r²SCAN screened the unlike low ones by single points, and relaxed the likeliest. A lower form can be missed, and the guest meets no other defect or guest. Twenty random cases were searched again, harder and from another seed but with the same potentials. They gave no lower interstitial, and one trap that was 0.04 eV lower. ", "definitions": "A solution energy is that of putting one guest atom in the crystal, in the lowest form found, and is positive where that costs energy. It's static unless it has the zero-point energies, of the guest and the gas alone. At a vacancy the guest may take the empty site or lie beside it, and the removed atom joins its own pure element (face-centred cubic Al; diamond; hexagonal close-packed Ti), so those energies are lower in a crystal that is poor in that element, and the sites are not for one equilibrium. A binding energy is that gained when an interstitial guest meets a vacancy that is already there. A solubility is the guests per host atom in equilibrium with 1 bar of each named gas, for an ideal gas and guests that don't meet. Above about −2 it only says how far the guest's activity must fall for the solution to be dilute, and any compound that the guest forms with the host would cap it. Values at a temperature count the guest's own harmonic vibrations and its equivalent places, but not the host's vibrations, expansion, melting or changes of phase, which can be worth a decade or two. A relaxation volume is the defect's swelling of the crystal at a fixed shape: the rise in the cell's pressure times its volume, over the bulk modulus for an even scaling of the perfect crystal. A free crystal's can differ much where the crystal is anisotropic or its atoms shift under pressure, and a small one even in sign. The strain energy is roughly what the even swelling would release, and hasn't been taken off.", "known_errors": "We found no sound measurement for this sort of guest and host, so these values are unchecked. In tests, a still finer mesh moved solution and binding energies by up to 0.07 eV (6%) in eight cases, harder datasets at 600 eV by up to 0.04 eV (1%) in six, and a self-consistent density moved five solution energies by up to 0.03 eV (1%). Seventeen metals' vacancies were within 3% of a second program's. The fine mesh's own correction can be 0.6 eV (20 to 60%), so the other methods, which borrow it, aren't wholly independent. The cell's size wasn't tested. Relaxation volumes come from the coarse mesh, and were up to 12% off for five interstitials, and probably about 20% for copper's vacancy, though one doubtful test gave 50%.", "host": {"name": "Ti₂AlC", "structure": "layered MAX phase", "space_group": "P6_3/mmc (194)", "r²SCAN lattice constants, Å": [3.057, 3.057, 13.713], "r²SCAN bulk modulus, under a uniform stretch with no relaxation, GPa": 170, "supercell": "128 sites, about 12 Å or more from their images", "formation energy, eV per atom": {"r²SCAN": -0.82, "r²SCAN+rVV10": -0.82, "PBEsol": -0.76, "RPBE": -0.73}, "r²SCAN mean Bader charges, e": {"Ti": 1.42, "Al": -0.82, "C": -2.02}}, "forms": {"as an interstitial": {"solution energy, eV": {"from H₂ gas": {"static": {"r²SCAN": -0.31, "r²SCAN+rVV10": -0.36, "PBEsol": -0.45, "RPBE": -0.11}, "with zero-point energies": {"r²SCAN": -0.2, "r²SCAN+rVV10": -0.25, "PBEsol": -0.34, "RPBE": 0.0}}}, "agreement": "r²SCAN, r²SCAN+rVV10, PBEsol and RPBE put the static solution energy from H₂ gas from -0.45 to -0.11 eV, a spread of 110% of r²SCAN's value.", "log₁₀ of the solubility in this form": {"under H₂": {"100 °C": {"r²SCAN": -0.3, "r²SCAN+rVV10": 0.3, "PBEsol": 1.7, "RPBE": -3.0}, "400 °C": {"r²SCAN": -1.8, "r²SCAN+rVV10": -1.4, "PBEsol": -0.6, "RPBE": -3.3}, "800 °C": {"r²SCAN": -2.4, "r²SCAN+rVV10": -2.2, "PBEsol": -1.6, "RPBE": -3.3}}}, "r²SCAN's lowest form": {"form": "The guest lies 1.56 Å from the nearest site, which is one of Al.", "guest's nearest atoms' distances, Å": {"Al": [1.7], "Ti": [1.92, 1.92, 1.92]}, "guest's Bader charge, e": -0.92, "guest's Bader volume, Å³": 6.8, "quanta of the guest's vibrations, meV": [148, 148, 182], "relaxation volume, Å³": -0.2, "strain energy of the fixed cell, eV": 0.0, "atoms around the guest (x y z from it, Å)": "Al 0.00 0.00 -1.70; Ti -1.54 -0.89 0.73; Ti 1.54 -0.89 0.73; Ti 0.00 1.78 0.73; C 0.00 -1.77 1.88; C -1.53 0.88 1.88; C 1.53 0.88 1.88; Ti 0.00 0.00 3.04; Al -3.07 0.00 -1.56; Al -1.54 -2.65 -1.56; Al 3.07 0.00 -1.56; Al 1.53 2.66 -1.56; Al 1.54 -2.65 -1.56; Al -1.53 2.66 -1.56"}, "other low forms": [{"static energy over that form, eV": {"r²SCAN": 0.18, "r²SCAN+rVV10": 0.17, "PBEsol": 0.1, "RPBE": 0.15}, "in r²SCAN": {"form": "The guest lies 2.07 Å from the nearest site, which is one of Ti.", "guest's nearest atoms' distances, Å": {"Ti": [2.04, 2.04, 2.04], "Al": [2.21, 2.21, 2.21], "C": [2.33]}, "guest's Bader charge, e": -0.75, "guest's Bader volume, Å³": 6.3, "quanta of the guest's vibrations, meV": [91, 91, 123], "relaxation volume, Å³": -1.7, "strain energy of the fixed cell, eV": 0.0, "atoms around the guest (x y z from it, Å)": "Ti 0.00 -1.73 -1.08; Ti -1.50 0.87 -1.08; Ti 1.50 0.87 -1.08; Al -1.60 -0.92 1.21; Al 1.60 -0.92 1.21; Al 0.00 1.85 1.21; C 0.00 0.00 -2.33; Ti -3.06 -1.77 -1.09"}}, {"static energy over that form, eV": {"r²SCAN": 0.22, "r²SCAN+rVV10": 0.22, "PBEsol": 0.23, "RPBE": 0.2}, "in r²SCAN": {"form": "The guest lies 1.76 Å from the nearest site, which is one of Al.", "guest's nearest atoms' distances, Å": {"Al": [1.98, 1.98, 1.98], "Ti": [2.2, 2.2]}, "guest's Bader charge, e": -0.93, "guest's Bader volume, Å³": 8.1, "quanta of the guest's vibrations, meV": [79, 105, 105], "relaxation volume, Å³": -1.5, "strain energy of the fixed cell, eV": 0.0, "atoms around the guest (x y z from it, Å)": "Al 1.72 0.99 0.00; Al 0.00 -1.98 0.00; Al -1.72 0.99 0.00; Ti 0.00 0.00 2.20; Ti 0.00 0.00 -2.20; Al -3.05 -1.76 0.00; Al 3.05 -1.76 0.00; Al 0.00 3.52 0.00"}}]}, "at the Al vacancy": {"lone vacancy's formation energy, eV": {"r²SCAN": 3.06, "r²SCAN+rVV10": 3.17, "PBEsol": 3.02, "RPBE": 2.76}, "solution energy, with the making of the vacancy, eV": {"from H₂ gas": {"static": {"r²SCAN": 2.02, "r²SCAN+rVV10": 2.07, "PBEsol": 1.96, "RPBE": 2.0}, "with zero-point energies": {"r²SCAN": 2.08, "r²SCAN+rVV10": 2.14, "PBEsol": 2.03, "RPBE": 2.06}}}, "binding energy, eV": {"static": {"r²SCAN": 0.73, "r²SCAN+rVV10": 0.74, "PBEsol": 0.61, "RPBE": 0.65}, "with zero-point energies": {"r²SCAN": 0.77, "r²SCAN+rVV10": 0.78, "PBEsol": 0.64, "RPBE": 0.69}}, "agreement": "r²SCAN, r²SCAN+rVV10, PBEsol and RPBE put the static binding energy from 0.61 to 0.74 eV, a spread of 18% of r²SCAN's value.", "log₁₀ of the vacancies per host atom that would trap half of the guests": {"100 °C": {"r²SCAN": -11.0, "r²SCAN+rVV10": -11.0, "PBEsol": -9.1, "RPBE": -9.9}, "400 °C": {"r²SCAN": -6.3, "r²SCAN+rVV10": -6.3, "PBEsol": -5.1, "RPBE": -5.6}, "800 °C": {"r²SCAN": -4.0, "r²SCAN+rVV10": -4.0, "PBEsol": -3.3, "RPBE": -3.6}}, "in r²SCAN": {"form": "The guest lies 1.37 Å from the nearest site, which is one of Al. Site with no atom of its own within 0.7 Å: Al (1.4 Å from the guest).", "guest's nearest atoms' distances, Å": {"Ti": [1.95, 1.95, 1.95]}, "guest's Bader charge, e": -0.64, "guest's Bader volume, Å³": 8.3, "quanta of the guest's vibrations, meV": [122, 139, 139], "relaxation volume, Å³": -1.4, "strain energy of the fixed cell, eV": 0.0, "atoms around the guest (x y z from it, Å)": "Ti 0.00 1.74 0.89; Ti 1.50 -0.87 0.89; Ti -1.50 -0.87 0.89; C 1.53 0.88 2.06; C -1.53 0.88 2.06; C 0.00 -1.77 2.06; Ti 0.00 0.00 3.22; Al 1.55 -2.68 -1.37; Al -1.54 2.68 -1.37; Al -1.55 -2.68 -1.37; Al -3.09 -0.01 -1.37; Al 1.54 2.68 -1.37; Al 3.09 -0.01 -1.37"}}, "at the C vacancy": {"lone vacancy's formation energy, eV": {"r²SCAN": 3.38, "r²SCAN+rVV10": 3.4, "PBEsol": 3.17, "RPBE": 3.0}, "solution energy, with the making of the vacancy, eV": {"from H₂ gas": {"static": {"r²SCAN": 2.65, "r²SCAN+rVV10": 2.62, "PBEsol": 2.29, "RPBE": 2.48}, "with zero-point energies": {"r²SCAN": 2.67, "r²SCAN+rVV10": 2.63, "PBEsol": 2.31, "RPBE": 2.5}}}, "binding energy, eV": {"static": {"r²SCAN": 0.42, "r²SCAN+rVV10": 0.43, "PBEsol": 0.43, "RPBE": 0.4}, "with zero-point energies": {"r²SCAN": 0.51, "r²SCAN+rVV10": 0.51, "PBEsol": 0.52, "RPBE": 0.49}}, "agreement": "r²SCAN, r²SCAN+rVV10, PBEsol and RPBE put the static binding energy from 0.40 to 0.43 eV, a spread of 7% of r²SCAN's value.", "log₁₀ of the vacancies per host atom that would trap half of the guests": {"100 °C": {"r²SCAN": -7.2, "r²SCAN+rVV10": -7.3, "PBEsol": -7.1, "RPBE": -6.9}, "400 °C": {"r²SCAN": -4.2, "r²SCAN+rVV10": -4.2, "PBEsol": -4.0, "RPBE": -3.9}, "800 °C": {"r²SCAN": -2.7, "r²SCAN+rVV10": -2.7, "PBEsol": -2.6, "RPBE": -2.5}}, "in r²SCAN": {"form": "The guest is on a site of C, 0.0 Å from its centre.", "guest's nearest atoms' distances, Å": {"Ti": [2.18, 2.18, 2.18, 2.18, 2.18, 2.18]}, "guest's Bader charge, e": -0.8, "guest's Bader volume, Å³": 7.0, "quanta of the guest's vibrations, meV": [84, 108, 108], "relaxation volume, Å³": -3.6, "strain energy of the fixed cell, eV": 0.0, "atoms around the guest (x y z from it, Å)": "Ti 0.00 -1.82 -1.20; Ti -1.57 0.91 -1.20; Ti 1.57 0.91 -1.20; Ti -1.57 -0.91 1.20; Ti 1.57 -0.91 1.20; Ti 0.00 1.82 1.20; C 1.52 -2.63 0.00; C -1.52 2.63 0.00; C -1.52 -2.63 0.00; C -3.04 0.00 0.00; C 1.52 2.63 0.00; C 3.04 0.00 0.00"}}, "at the Ti vacancy": {"lone vacancy's formation energy, eV": {"r²SCAN": 4.54, "r²SCAN+rVV10": 4.66, "PBEsol": 4.5, "RPBE": 4.2}, "solution energy, with the making of the vacancy, eV": {"from H₂ gas": {"static": {"r²SCAN": 3.42, "r²SCAN+rVV10": 3.49, "PBEsol": 3.38, "RPBE": 3.38}, "with zero-point energies": {"r²SCAN": 3.49, "r²SCAN+rVV10": 3.55, "PBEsol": 3.45, "RPBE": 3.44}}}, "binding energy, eV": {"static": {"r²SCAN": 0.81, "r²SCAN+rVV10": 0.82, "PBEsol": 0.67, "RPBE": 0.72}, "with zero-point energies": {"r²SCAN": 0.85, "r²SCAN+rVV10": 0.85, "PBEsol": 0.71, "RPBE": 0.76}}, "agreement": "r²SCAN, r²SCAN+rVV10, PBEsol and RPBE put the static binding energy from 0.67 to 0.82 eV, a spread of 19% of r²SCAN's value.", "log₁₀ of the vacancies per host atom that would trap half of the guests": {"100 °C": {"r²SCAN": -11.7, "r²SCAN+rVV10": -11.8, "PBEsol": -9.7, "RPBE": -10.5}, "400 °C": {"r²SCAN": -6.6, "r²SCAN+rVV10": -6.6, "PBEsol": -5.3, "RPBE": -5.8}, "800 °C": {"r²SCAN": -4.1, "r²SCAN+rVV10": -4.1, "PBEsol": -3.3, "RPBE": -3.6}}, "the lone vacancy, in r²SCAN": "Its lowest form found isn't the plain one. Site with no atom of its own within 0.7 Å: Al (2.9 Å from the emptied site). An atom of Al (0.1 Å from the emptied site) stands on a site of Ti.", "in r²SCAN": {"form": "The guest lies 1.36 Å from the nearest site, which is one of Al. Site with no atom of its own within 0.7 Å: Al (1.4 Å from the guest). An atom of Al (4.1 Å from the guest) stands on a site of Ti.", "guest's nearest atoms' distances, Å": {"Ti": [1.96, 1.96, 1.96]}, "guest's Bader charge, e": -0.64, "guest's Bader volume, Å³": 8.5, "quanta of the guest's vibrations, meV": [123, 138, 139], "relaxation volume, Å³": -2.9, "strain energy of the fixed cell, eV": 0.0, "atoms around the guest (x y z from it, Å)": "Ti 0.00 1.73 -0.92; Ti 1.50 -0.87 -0.90; Ti -1.50 -0.87 -0.90; C 1.53 0.87 -2.07; C -1.53 0.87 -2.07; C 0.00 -1.77 -2.06; Ti 0.00 -0.01 -3.23; Al 1.55 -2.69 1.36; Al -1.55 -2.69 1.36; Al -1.59 2.68 1.36; Al -3.12 -0.02 1.36; Al 1.59 2.68 1.36; Al 3.12 -0.02 1.36"}}}, "run_times": ["a perfect crystal, relaxed in r²SCAN in VASP, 5 runs (1 to 8 atoms): 50 to 968 s each on 32 vCPUs (AMD EPYC).", "a perfect crystal, relaxed in PBEsol in VASP, 4 runs (1 to 8 atoms): 27 to 442 s each on 32 vCPUs (AMD EPYC).", "a perfect crystal, relaxed in RPBE in VASP, 4 runs (1 to 8 atoms): 27 to 431 s each on 32 vCPUs (AMD EPYC, Intel Xeon).", "a perfect crystal, relaxed in r²SCAN+rVV10 in VASP, 4 runs (1 to 8 atoms): 52 to 837 s each on 32 vCPUs (AMD EPYC).", "a reference gas, relaxed in r²SCAN in VASP, with its vibrations (2 atoms): 197 s on 16 vCPUs (AMD EPYC).", "a reference gas, relaxed in PBEsol in VASP, with its vibrations (2 atoms): 195 s on 16 vCPUs (AMD EPYC).", "a reference gas, relaxed in RPBE in VASP, with its vibrations (2 atoms): 90 s on 16 vCPUs (AMD EPYC).", "a reference gas, relaxed in r²SCAN+rVV10 in VASP, with its vibrations (2 atoms): 550 s on 16 vCPUs (AMD EPYC).", "single points in r²SCAN and r²SCAN+rVV10 in VASP, with Bader charges by critic2, and r²SCAN's levels on the fine mesh, 12 runs (127 to 129 atoms): 1,957 to 8,281 s each on 32 vCPUs (AMD EPYC, Intel Xeon).", "a PBEsol single point in VASP, on the coarse mesh, 12 runs (127 to 129 atoms): 554 to 1,544 s each on 16 vCPUs (AMD EPYC, Intel Xeon).", "a RPBE single point in VASP, on the coarse mesh, 12 runs (127 to 129 atoms): 841 to 1,693 s each on 16 vCPUs (AMD EPYC, Intel Xeon).", "a search for forms and paths with the learned potential PET-OMat-S 1.0, which only proposes structures (129 atoms): 919 s on 8 vCPUs (AMD EPYC).", "a search for forms and paths with the learned potential PET-MAD-S 1.6, which only proposes structures (129 atoms): 1,111 s on 8 vCPUs (AMD EPYC).", "the choice of the next runs, with any further paths from the learned potential PET-OMat-S 1.0, 3 runs: 2 to 3 s each on 4 vCPUs (AMD EPYC).", "a r²SCAN single point in VASP, to screen a proposed structure, 27 runs (127 to 129 atoms): 560 to 1,319 s each on 16 vCPUs (AMD EPYC, Intel Xeon).", "a r²SCAN relaxation in VASP, with the guest's force constants, 8 runs (128 to 129 atoms): 1,313 to 3,572 s each on 32 vCPUs (AMD EPYC, Intel Xeon).", "a r²SCAN search for a saddle in VASP, with the guest's force constants and a descent to its ends, 2 runs (129 atoms): 2,396 to 3,428 s each on 32 vCPUs (AMD EPYC).", "PBEsol single points in VASP, with and without spin, 5 runs (128 to 129 atoms): 1,738 to 2,620 s each on 16 vCPUs (AMD EPYC, Intel Xeon).", "a search for single sites' forms with the learned potential PET-MAD-S 1.6, which only proposes structures, 3 runs (127 atoms): 262 to 578 s each on 4 vCPUs (AMD EPYC).", "a search for single sites' forms with the learned potential PET-OMat-S 1.0, which only proposes structures, 6 runs (127 atoms): 17 to 530 s each on 4 vCPUs (AMD EPYC, Intel Xeon).", "a r²SCAN relaxation in VASP, 3 runs (127 atoms): 883 to 1,809 s each on 32 vCPUs (AMD EPYC).", "a search for the guest's forms at a vacancy with the learned potential PET-OMat-S 1.0, which only proposes structures, 6 runs (128 atoms): 118 to 228 s each on 8 vCPUs (AMD EPYC, Intel Xeon).", "a search for the guest's forms at a vacancy with the learned potential PET-MAD-S 1.6, which only proposes structures, 3 runs (128 atoms): 158 to 274 s each on 8 vCPUs (AMD EPYC)."]}